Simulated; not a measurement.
{"material": "Pbca HfO₂(010) on P4₂/nmc ZrO₂(001)", "family": "junctions of semiconductors and insulators", "design": {"substrate": "ZrO2 P4_2/nmc", "film": "HfO2 Pbca", "fit": 1}, "method": "One abrupt interface between two stoichiometric slabs in vacuum, at 0 K, with the film strained to the substrate. Indices are on the axes of each space group's standard setting. Each crystal was relaxed beforehand in r²SCAN+rVV10 in VASP. The learned potential PET-MAD ranked its faces and endings, and with D3 chose the arrangement, and but for magnetic metals and some other magnets set the film's thinning and inner displacements and each slab's far face, which DFT holds as they are. r²SCAN+rVV10 in our DFT code (PAW, 480 eV, dipole correction) relaxed up to 6 Å on each side of the interface, and the same atoms of each slab alone, for up to three pairs of endings. The values are those of the pair with the highest work of separation less the cost of its two cuts, which is the potential's less what the bare slabs gain in DFT. Band edges are those of the unstrained bulk crystals in HSE06, plus any spin–orbit shift from r²SCAN in VASP, lined up by the atoms' potentials in each slab's middle, and followed to the interface along any field there.", "check_against_measurements": {"summary": "The valence offsets were compared with published measurements on 103 pairs, whatever face was measured, and the conduction offsets on 40, many of them derived from measured gaps. They were 0.91 and 0.93 eV off (root mean square). Half of the valence offsets were within 0.38 eV, but 19 missed by over 1 eV, and the worst by 3.9 eV. Sorted afterwards, those with a face that is said to be made neutral by a partly filled plane, or with a warning of a field, did no better than predicting no change, and those with a gap of over 6 eV were about 1.2 eV off. The work and the dipole are unchecked. About a fifth of the library was added after this comparison: most of its magnets, ordered alloys and semimetals, every crystal of over 24 atoms, and those with Pr, Nd or a noble gas.", "properties": {"valence offset": {"bar": "missed, with a mean error in a change of 0.92 eV, against a bar of 0.35 and 1.76 for predicting no change", "least_change_taken_as_resolved": "0.95 eV"}, "conduction offset": {"bar": "missed, with a mean error in a change of 0.70 eV, against a bar of 0.35 and 1.42 for predicting no change", "least_change_taken_as_resolved": "0.95 eV"}}}, "warnings": ["Nothing tests how far the two crystals would react in time, or whether this interface could be grown. Other faces, endings or oxygen contents can give very different values."], "caution": "Some of these results are doubtful; see the notes after them.", "substrate": {"formula": "ZrO2", "space_group": "P4_2/nmc", "lattice_lengths_A": [3.596, 3.596, 5.201], "face": "(001)", "cells_in_the_ending": 1, "outer_planes_before_relaxing": "O, Zr at 1.0 Å, O at 2.1 Å, O at 2.6 Å", "on_the_relaxed_bare_face": "each element's outermost atom lies at a depth of 0.0 Å for O and 0.9 Å for Zr", "hse06_gap_eV": 5.69, "r2scan_rvv10_gap_without_spin_orbit_coupling_eV": 4.58, "spin_orbit_coupling_included": true, "bare_ionisation_energy_eV": 8.9, "bare_electron_affinity_eV": 3.21}, "film": {"formula": "HfO2", "space_group": "Pbca", "lattice_lengths_A": [5.037, 9.968, 5.214], "face": "(010)", "cells_in_the_ending": 1, "outer_planes_before_relaxing": "O₂, Hf₂ at 0.9 Å, O₂ at 1.8 Å, O₂ at 2.3 Å", "on_the_relaxed_bare_face": "each element's outermost atom lies at a depth of 0.0 Å for O and 1.0 Å for Hf", "note": "The lattice lengths are the unstrained crystal's, and the bare levels the strained film's.", "hse06_gap_eV": 6.01, "r2scan_rvv10_gap_without_spin_orbit_coupling_eV": 4.88, "spin_orbit_coupling_included": true, "bare_ionisation_energy_eV": 8.71, "bare_electron_affinity_eV": 2.71}, "fit": "1 cell of HfO₂(010) on 2 of ZrO₂(001), with [001] along [110], in 25.9 Å² and 90 atoms; the film is strained by +1.0% and −2.5% in the plane and +0.8% along its normal", "values": {"valence_offset_eV": 0.23, "conduction_offset_eV": 0.54, "work_of_separation_J_per_m2": 3.68, "shortest_distance_across_A": 2.0, "interface_dipole_eV": 0.04, "alignment": "staggered (type II), with the lower conduction edge in ZrO₂ and the higher valence edge in HfO₂"}, "standard_errors": {}, "definitions": {"valence_offset_eV": "The film's valence edge less the substrate's.", "conduction_offset_eV": "The film's conduction edge less the substrate's.", "work_of_separation_J_per_m2": "The energy to part the interface into two relaxed slabs, with the film still strained.", "shortest_distance_across_A": "The shortest distance between an atom of the substrate and one of the film.", "interface_dipole_eV": "How far joining raises the film's levels against the substrate's, from where a common vacuum level puts them."}, "search": ["the learned potential PET-MAD, with D3's dispersion, relaxed 32 placings, and has a work of separation of 3.63 J/m² for this one", "ZrO₂ ends, before relaxing and in one cell of its face, in O, Zr at 1.0 Å, O at 2.1 Å, O at 2.6 Å", "HfO₂ ends, before relaxing and in one cell of its face, in O₂, Hf₂ at 0.9 Å, O₂ at 1.8 Å, O₂ at 2.3 Å"], "other_endings": [], "bonding": "shortest distance across 2.00 Å (Hf–O, the film's atom first); contacts within 1.17 times their covalent radii and 0.7 Å of both atoms' shortest: Hf–O 7.7 per nm² at 2.00–2.03 Å, O–Zr 7.7 per nm² at 2.02–2.09 Å", "structure": {"cell_A": [[3.596, 3.596, 0.0], [-3.596, 3.596, 0.0], [0.0, 0.0, 51.2]], "symbols": "O Zr O O Zr O O Zr O O Zr O O Zr O O Zr O O Zr O O Zr O O Zr O O Zr O O Zr O O Zr O O Zr O O Zr O O O Hf Hf O O O O Hf Hf O O O O Hf Hf O O O O Hf Hf O O O O Hf Hf O O O O Hf Hf O O O O Hf Hf O O O O Hf Hf O O", "substrate_atoms": 42, "positions_from_the_learned_potential_A": [[-1.82, 3.6, 6.78], [1.78, 1.8, 7.73], [-0.02, 1.81, 8.67], [-1.81, 3.6, 9.4], [3.58, 3.6, 10.37], [-0.01, 1.8, 11.37], [-1.8, 3.6, 11.98], [1.8, 1.8, 12.99], [-0.0, 1.8, 14.03], [-1.8, 3.6, 14.55], [0.0, 0.0, 15.59], [-0.0, 1.8, 16.63], [-1.8, 3.6, 17.15], [1.8, 1.8, 18.19], [0.02, 1.92, 19.24], [-1.87, 3.57, 19.66], [0.01, 7.15, 20.77], [-0.14, 1.71, 21.84], [-1.68, 3.68, 22.1], [1.61, 1.72, 23.29], [-0.08, 2.53, 24.29], [1.78, 3.6, 6.78], [1.78, 5.4, 7.73], [-0.02, 5.4, 8.67], [1.78, 3.6, 9.4], [-0.02, 3.6, 10.37], [-0.01, 5.4, 11.37], [1.8, 3.6, 11.98], [1.8, 5.39, 12.99], [-0.0, 5.39, 14.03], [1.8, 3.6, 14.55], [-0.0, 3.6, 15.59], [-0.0, 5.39, 16.63], [1.8, 3.6, 17.15], [1.8, 5.39, 18.19], [-0.02, 5.3, 19.29], [1.86, 3.62, 19.72], [-0.01, 3.61, 20.77], [0.0, 5.48, 21.97], [1.61, 3.56, 22.3], [-1.8, 1.86, 23.27], [-2.79, 3.51, 24.26], [-0.05, 2.36, 44.41], [-2.53, 3.47, 44.42], [-1.71, 1.99, 43.4], [1.43, 1.53, 43.4], [-0.17, 5.25, 42.57], [1.76, 3.59, 42.57], [-1.84, 3.47, 41.97], [-0.05, 1.66, 41.97], [-0.22, 6.93, 41.11], [0.09, 3.64, 41.11], [1.71, 2.61, 40.16], [0.81, 5.31, 40.16], [-0.97, 3.5, 39.35], [-0.08, 0.79, 39.35], [-1.73, 1.8, 38.4], [-1.97, 5.15, 38.4], [1.68, 3.46, 37.47], [-0.04, 5.34, 37.46], [-0.03, 1.73, 37.01], [-1.9, 3.45, 37.01], [3.38, 3.39, 36.07], [0.03, 3.64, 36.07], [-0.99, 5.29, 35.13], [1.72, 4.4, 35.13], [-0.07, 2.61, 34.32], [-2.79, 3.49, 34.32], [-1.77, 1.84, 33.37], [1.58, 1.59, 33.37], [-0.11, 5.24, 32.44], [1.77, 3.53, 32.44], [-1.84, 3.54, 31.98], [-0.12, 1.66, 31.98], [-0.18, 6.95, 31.05], [0.07, 3.59, 31.05], [1.72, 2.59, 30.1], [0.82, 5.29, 30.09], [-0.97, 3.49, 29.3], [-0.08, 0.8, 29.3], [-1.73, 1.8, 28.34], [-1.97, 5.15, 28.34], [1.68, 3.46, 27.4], [-0.04, 5.33, 27.38], [-0.02, 1.71, 26.96], [-1.89, 3.45, 26.95], [-0.2, 6.99, 25.99], [0.05, 3.62, 26.01], [-0.87, 5.25, 24.98], [1.74, 4.33, 25.02]], "relaxed_positions_A": [[-1.82, 3.6, 6.78], [1.78, 1.8, 7.73], [-0.02, 1.81, 8.67], [-1.81, 3.6, 9.4], [3.58, 3.6, 10.37], [-0.01, 1.8, 11.37], [-1.8, 3.6, 11.98], [1.8, 1.8, 12.99], [0.0, 1.8, 14.03], [-1.8, 3.6, 14.55], [0.0, 0.0, 15.59], [0.0, 1.8, 16.63], [-1.8, 3.6, 17.15], [1.8, 1.8, 18.19], [0.01, 1.89, 19.24], [-1.86, 3.57, 19.65], [0.01, 7.15, 20.77], [-0.14, 1.72, 21.84], [-1.7, 3.68, 22.09], [1.61, 1.73, 23.3], [-0.08, 2.54, 24.28], [1.78, 3.6, 6.78], [1.78, 5.4, 7.73], [-0.02, 5.4, 8.67], [1.78, 3.6, 9.4], [-0.02, 3.6, 10.37], [-0.01, 5.4, 11.37], [1.8, 3.6, 11.98], [1.8, 5.39, 12.99], [0.0, 5.39, 14.03], [1.8, 3.6, 14.55], [0.0, 3.6, 15.59], [0.0, 5.39, 16.63], [1.8, 3.6, 17.15], [1.8, 5.39, 18.19], [-0.02, 5.31, 19.29], [1.85, 3.62, 19.71], [-0.01, 3.61, 20.77], [0.0, 5.47, 21.97], [1.63, 3.56, 22.3], [-1.81, 1.87, 23.28], [-2.8, 3.51, 24.25], [-0.05, 2.36, 44.41], [-2.52, 3.47, 44.41], [-1.71, 1.99, 43.39], [1.43, 1.53, 43.39], [-0.16, 5.25, 42.56], [1.77, 3.59, 42.56], [-1.84, 3.47, 41.97], [-0.05, 1.66, 41.96], [-0.22, 6.93, 41.11], [0.09, 3.64, 41.11], [1.71, 2.61, 40.15], [0.81, 5.31, 40.15], [-0.96, 3.5, 39.35], [-0.08, 0.79, 39.34], [-1.73, 1.8, 38.39], [-1.97, 5.15, 38.39], [1.68, 3.46, 37.46], [-0.04, 5.34, 37.46], [-0.02, 1.73, 37.0], [-1.9, 3.45, 37.0], [3.38, 3.39, 36.07], [0.04, 3.64, 36.07], [-0.98, 5.29, 35.13], [1.73, 4.4, 35.13], [-0.07, 2.61, 34.31], [-2.78, 3.49, 34.31], [-1.76, 1.84, 33.37], [1.59, 1.59, 33.37], [-0.1, 5.24, 32.44], [1.77, 3.53, 32.44], [-1.84, 3.54, 31.98], [-0.11, 1.66, 31.98], [-0.17, 6.95, 31.05], [0.07, 3.59, 31.04], [1.73, 2.58, 30.1], [0.84, 5.29, 30.09], [-0.96, 3.49, 29.29], [-0.07, 0.78, 29.29], [-1.73, 1.79, 28.34], [-1.96, 5.15, 28.34], [1.69, 3.45, 27.4], [-0.04, 5.33, 27.39], [-0.02, 1.71, 26.95], [-1.88, 3.45, 26.94], [-0.19, 6.99, 26.0], [0.05, 3.62, 26.01], [-0.88, 5.25, 24.99], [1.74, 4.34, 25.03]], "largest_force_eV_per_A": 0.011}, "notes_on_the_results": {"warnings": ["The joined cell has rearranged, moving an atom of O in ZrO₂ by 1.9 Å, and another search could end elsewhere."]}, "run_times": ["structure search with the learned potential PET-MAD and D3 (90 atoms): 221 s on 16 vCPUs (AMD EPYC).", "r²SCAN+rVV10 potentials and edges of a bulk crystal in our DFT code, 2 runs (6 to 24 atoms): 4 to 12 s each on 16 vCPUs (AMD EPYC, Intel Xeon).", "HSE06 band edges of a bulk crystal in our DFT code (6 atoms): 6 s on 16 vCPUs (AMD EPYC).", "HSE06 band edges of a bulk crystal in our DFT code (24 atoms): 25 s on 60 vCPUs (AMD EPYC).", "r²SCAN+rVV10 relaxation of a slab in our DFT code, 3 runs (42 to 90 atoms): 37 to 324 s each on 16 vCPUs (AMD EPYC).", "r²SCAN+rVV10 single point of a slab in our DFT code, 3 runs (42 to 90 atoms): 18 to 73 s each on 16 vCPUs (AMD EPYC, Intel Xeon)."]}